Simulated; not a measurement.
{"subject": "Segregation of Zr to the Σ19 (116)[1-10] symmetric tilt boundary of Mo (bcc)", "series": ["Guests at the Σ19 (116)[1-10] symmetric tilt boundary of Mo (bcc), in which the guest changes", "Zr at the grain boundaries of Mo (bcc), in which the boundary changes", "Zr at the Σ19 (116)[1-10] symmetric tilt boundary of bcc metals, in which the host changes"], "method": "Plane-wave PAW r²SCAN, at a cutoff of 450 eV, with no spin–orbit coupling, zero-point energy or entropy. The periodic cell has 108 sites and one guest for every 0.61 nm² of the boundary, 8.2 Å from its images. Its size is fixed, and its second boundary, whose atoms are held, is 14.1 Å away. The learned potential PET-MAD proposed forms at the boundary from 30 starts. r²SCAN relaxed 7 of those forms, mostly the likeliest to be lowest. The perfect crystal, in a cell of 128 sites, was searched likewise. The starts had the guest both on sites and in holes, and an atom that it replaces goes to the perfect crystal. A guest beside a vacancy wasn't tried, and a large one may lie lower there. Relaxations ran to 0.015 eV/Å, looser than the program's default, on 6 k-points with a Gaussian smearing of 0.25 eV. Each energy is a single point on 32 k-points, at a smearing of 0.15 eV, with a search for lower electronic states, extrapolated to no smearing. In those the program solves a few k-points and interpolates to the rest, which isn't its default, and the search's trials take a coarser mesh. The other cells' meshes are about as dense. The other methods are such single points on r²SCAN's lowest structures, scaled to their own volume of Mo: PBEsol (300 eV, lengths × 0.9932) and RPBE (300 eV, lengths × 1.008). Neighbours are an element's atoms up to 1.25 times as far as its nearest. A segregation energy is a form's energy less that of the guest's lowest form in the perfect crystal, so a negative one means that the boundary binds it. Whether the guest would dissolve or precipitate isn't tested.", "known_errors": "In our tests on 14 cases in metals, twice the area moved the lowest segregation energy by 0.04 eV on average (6% of the mean size, and at most 0.20 eV), and the change in the work of separation by 0.05 eV on average (5% of the mean size, and at most 0.39 eV). Harder searches on other potentials found a form over 0.05 eV lower, in the bulk or at the boundary, in none of 40 random cases, and on the faces in 1 of 40.", "lab_check": "This sort missed its lab check, of segregation energies in metals. Differences between guests' enthalpies in one metal were off by 0.43 eV, or 139% of their measured size. The median of three of our higher-energy boundaries stood for a polycrystal. Ours is the lowest site's energy at 0 K, while a measurement is made hot, and averages over many sites.", "clean_boundary": {"method": "r²SCAN", "crystal": "bcc", "sigma": 19, "disorientation_deg": 26.53, "energy_J_m2": 2.155, "excess_volume_A": 0.3, "work_of_separation_J_m2": 4.65, "roomiest_hole_radius_A": 2.23, "roomiest_hole_radius_in_the_bulk_A": 1.76, "repeat_in_coincidence_cells": 1, "found_by": "A search of 2,052 trials on interatomic potentials, ranked by the learned PET-MAD, varied the grains' slide, the boundary's number of atoms and its repeat, at the crystal's composition. r²SCAN relaxed the lowest candidates, and this is the lowest of those that ended soundly, or the simplest that ties with it. Another form lies within 3% of its energy."}, "in_the_perfect_crystal": [{"form": "in place of Mo", "r²SCAN": {"site_without_the_guest": {"neighbours": "14 Mo at a mean 2.91 Å", "Voronoi_volume_A3": 15.6}, "guest_to_neighbours_A": {"Mo": [2.78, 2.78, 2.78, 2.78, 2.78, 2.78, 2.78, 2.78, 3.17, 3.17, 3.17, 3.17, 3.17, 3.17]}, "guest_Voronoi_volume_A3": 16.4, "largest_move_of_the_host_A": 0.05, "guest_Bader_charge_e": 1.2}}], "at_the_boundary": [{"form": "on a site of Mo, whose atom it has pushed into a hole, 1.0 Å from the plane", "such_places_per_nm2": 3.27, "r²SCAN": {"site_without_the_guest": {"neighbours": "11 Mo at a mean 2.99 Å", "Voronoi_volume_A3": 19.6}, "guest_off_that_site_A": 0.52, "guest_to_neighbours_A": {"Mo": [2.72, 3.05, 3.07, 3.14, 3.14, 3.19, 3.19, 3.2, 3.2, 3.22, 3.22, 3.35, 3.37, 3.38, 3.38, 3.39, 3.39]}, "guest_Voronoi_volume_A3": 20.7, "largest_move_of_the_host_but_for_the_pushed_atom_A": 1.33, "guest_Bader_charge_e": 1.47, "segregation_energy_eV": -1.42}}, {"form": "in place of Mo, 1.0 Å from the plane (the roomiest site)", "such_places_per_nm2": 3.27, "r²SCAN": {"site_without_the_guest": {"neighbours": "11 Mo at a mean 2.99 Å", "Voronoi_volume_A3": 19.6}, "guest_off_that_site_A": 0.45, "guest_to_neighbours_A": {"Mo": [2.66, 2.97, 3.0, 3.1, 3.1, 3.11, 3.11, 3.17, 3.17, 3.25]}, "guest_Voronoi_volume_A3": 20.7, "largest_move_of_the_host_A": 0.18, "guest_Bader_charge_e": 1.4, "segregation_energy_eV": -1.38}}, {"form": "in place of Mo, 1.0 Å from the plane", "such_places_per_nm2": 3.27, "r²SCAN": {"site_without_the_guest": {"neighbours": "11 Mo at a mean 2.92 Å", "Voronoi_volume_A3": 18.3}, "guest_off_that_site_A": 0.63, "guest_to_neighbours_A": {"Mo": [2.65, 2.91, 3.05, 3.11, 3.11, 3.13, 3.13, 3.14, 3.14, 3.23, 3.31, 3.31]}, "guest_Voronoi_volume_A3": 20.7, "largest_move_of_the_host_A": 0.41, "guest_Bader_charge_e": 1.39, "segregation_energy_eV": -1.18}}, {"form": "in place of Mo, 2.1 Å from the plane", "such_places_per_nm2": 3.27, "r²SCAN": {"site_without_the_guest": {"neighbours": "13 Mo at a mean 2.90 Å", "Voronoi_volume_A3": 16.3}, "guest_off_that_site_A": 0.64, "guest_to_neighbours_A": {"Mo": [2.65, 2.86, 3.09, 3.11, 3.11, 3.13, 3.13, 3.14, 3.14, 3.22, 3.28, 3.28]}, "guest_Voronoi_volume_A3": 20.6, "largest_move_of_the_host_A": 1.1, "guest_Bader_charge_e": 1.38, "segregation_energy_eV": -1.0}}, {"form": "in place of Mo, 2.6 Å from the plane", "such_places_per_nm2": 3.27, "r²SCAN": {"site_without_the_guest": {"neighbours": "13 Mo at a mean 2.89 Å", "Voronoi_volume_A3": 15.9}, "guest_off_that_site_A": 0.69, "guest_to_neighbours_A": {"Mo": [2.64, 2.79, 3.1, 3.1, 3.11, 3.12, 3.13, 3.13, 3.16, 3.16, 3.21, 3.21]}, "guest_Voronoi_volume_A3": 20.5, "largest_move_of_the_host_A": 1.16, "guest_Bader_charge_e": 1.35, "segregation_energy_eV": -0.44}}, {"form": "in place of Mo, 0.5 Å from the plane", "such_places_per_nm2": 3.27, "r²SCAN": {"site_without_the_guest": {"neighbours": "14 Mo at a mean 2.96 Å", "Voronoi_volume_A3": 16.9}, "guest_to_neighbours_A": {"Mo": [2.83, 2.83, 2.87, 2.88, 2.89, 2.89, 2.96, 2.99, 3.11, 3.11, 3.18, 3.18, 3.29, 3.37]}, "guest_Voronoi_volume_A3": 18.3, "largest_move_of_the_host_A": 0.16, "guest_Bader_charge_e": 1.24, "segregation_energy_eV": -0.44}}, {"form": "in place of Mo, 0.5 Å from the plane (the tightest site)", "such_places_per_nm2": 3.27, "r²SCAN": {"site_without_the_guest": {"neighbours": "11 Mo at a mean 2.75 Å", "Voronoi_volume_A3": 14.7}, "guest_off_that_site_A": 0.43, "guest_to_neighbours_A": {"Mo": [2.66, 2.68, 2.68, 2.73, 2.73, 2.75, 2.8, 2.89, 3.0, 3.29, 3.29]}, "guest_Voronoi_volume_A3": 17.0, "largest_move_of_the_host_A": 0.39, "guest_Bader_charge_e": 0.99, "segregation_energy_eV": 0.74}}], "lowest_form": {"segregation_energy_eV": {"r²SCAN": -1.42, "PBEsol": -1.41, "RPBE": -1.35}, "agreement": "The methods agree on the sign. In r²SCAN, PBEsol and RPBE the boundary binds the guest. They span 0.07 eV, or 5% of the largest."}, "cohesion": {"method": "The cell is parted at the weakest cut that was found for the clean boundary (others may be as weak) by 13 Å of vacuum, with a dipole correction, and relaxed. The change in the work of separation is the guest's energy on the faces less that in its lowest form at the boundary (Rice and Wang's measure), so a positive one strengthens it and a negative one embrittles it. This is ideal brittle parting, with no plasticity, and it matters only as far as the guest gathers there. r²SCAN relaxed 4 of the potential's forms on the faces.", "lab_check": "This sort passed its lab check, of the sign of a guest's effect on cohesion in metals. Most of those measurements are loose, and the size of the change is unchecked.", "with_the_guest_in_its_lowest_form_on_or_just_under_either_face": {"form": "in place of Mo, in the outermost plane of a face", "r²SCAN": {"site_without_the_guest": {"neighbours": "5 Mo at a mean 2.67 Å"}, "guest_off_that_site_A": 0.41, "guest_to_neighbours_A": {"Mo": [2.8, 2.86, 2.86, 2.9, 3.21, 3.21, 3.21, 3.21, 3.33]}, "largest_move_of_the_host_A": 0.08, "guest_Bader_charge_e": 1.05, "change_in_work_function_eV": -0.09, "segregation_energy_eV": -1.27}, "change_in_work_of_separation_eV_per_guest": {"r²SCAN": 0.15, "PBEsol": 0.17, "RPBE": 0.24}, "at_this_coverage": {"r²SCAN": {"J_m2": 0.04, "percent_of_the_clean_work": 0.8}}, "agreement": "The methods agree on the sign. In r²SCAN, PBEsol and RPBE it raises the work of separation of the boundary. They span 0.09 eV, or 38% of the largest."}, "with_the_guest_left_where_that_cut_finds_it": {"form": "added, 0.5 Å beneath the outermost plane of a face, though open to the vacuum, on a site of Mo, whose atom it has pushed out", "r²SCAN": {"site_without_the_guest": {"neighbours": "8 Mo at a mean 2.81 Å"}, "guest_off_that_site_A": 0.45, "guest_to_neighbours_A": {"Mo": [2.82, 2.86, 2.87, 2.88, 2.98, 3.0, 3.13, 3.16, 3.2, 3.22, 3.41]}, "largest_move_of_the_host_but_for_the_pushed_atom_A": 0.37, "guest_Bader_charge_e": 1.23, "change_in_work_function_eV": 0.11, "segregation_energy_eV": -0.75}, "change_in_work_of_separation_eV_per_guest": {"r²SCAN": 0.67, "PBEsol": 0.72, "RPBE": 0.71}, "at_this_coverage": {"r²SCAN": {"J_m2": 0.18, "percent_of_the_clean_work": 3.8}}, "agreement": "The methods agree on the sign. In r²SCAN, PBEsol and RPBE it raises the work of this parting, which isn't the easiest. They span 0.05 eV, or 7% of the largest."}}, "structure": {"about": "The lowest form at the boundary, relaxed in r²SCAN, in Å, from the guest outwards. The boundary is normal to z.", "cell": [[4.456, 6.867, 0.0], [-4.456, 6.867, 0.0], [0.0, 0.0, 28.196]], "atoms": "Zr 0.00 0.00 0.00; Mo 0.00 -2.72 0.00; Mo 0.00 2.52 -1.72; Mo 0.00 2.54 1.73; Mo 2.13 2.31 0.01; Mo -2.13 2.31 0.01; Mo -2.16 0.37 -2.31; Mo 2.16 0.36 -2.32; Mo 2.16 0.40 2.33; Mo -2.16 0.40 2.33; Mo 3.22 0.03 0.00; Mo -3.22 0.03 0.00; Mo 0.00 -1.79 2.83; Mo 0.00 -1.83 -2.83; Mo -2.17 -2.15 1.44; Mo 2.17 -2.15 1.44; Mo 2.17 -2.17 -1.42; Mo -2.17 -2.17 -1.43; Mo 0.00 0.71 -3.77; Mo 0.00 0.75 3.78; Mo 0.00 4.45 0.00; Mo 0.00 -4.54 1.69; Mo 0.00 -4.56 -1.68; Mo 2.23 2.85 -3.27; Mo -2.23 2.85 -3.27; Mo 2.23 2.90 3.29; Mo -2.23 2.90 3.29; Mo 2.22 -1.43 4.36; Mo -2.22 -1.43 4.36; Mo 2.22 -1.48 -4.35; Mo -2.22 -1.48 -4.35; Mo 0.00 3.23 -4.81; Mo 0.00 5.09 -2.80; Mo 0.00 3.28 4.81; Mo 0.00 5.13 2.79; Mo 2.22 1.05 -5.32; Mo -2.22 1.05 -5.32; Mo 2.22 1.11 5.33; Mo -2.22 1.11 5.33; Mo 0.00 -1.07 5.83; Mo 0.00 -1.13 -5.84; Mo 0.00 -3.62 4.79; Mo 0.00 -3.67 -4.79; Mo 0.00 1.40 -6.83; Mo 0.00 1.47 6.82; Mo 0.00 -6.14 3.78; Mo 0.00 -6.18 -3.78; Mo 2.23 -3.22 6.34; Mo -2.23 -3.22 6.34; Mo 2.23 -3.29 -6.33; Mo -2.23 -3.29 -6.33; Mo 2.23 -0.76 -7.36; Mo -2.23 -0.76 -7.36; Mo 2.23 -0.69 7.38; Mo -2.23 -0.69 7.38; Mo 0.00 5.75 -5.83; Mo 0.00 5.81 5.83; Mo 0.00 -2.86 7.85; Mo 0.00 -2.94 -7.85; Mo 0.00 -5.41 6.82; Mo 0.00 -5.47 -6.83; Mo 0.00 3.94 -7.86; Mo 2.23 1.75 -8.35; Mo -2.23 1.75 -8.35; Mo 0.00 4.01 7.86; Mo 2.23 1.84 8.36; Mo -2.23 1.84 8.36; Mo 0.00 -0.33 8.88; Mo 0.00 -0.40 -8.90; Mo 2.23 -2.57 -9.38; Mo 2.23 -2.49 9.40; Mo -2.23 -2.57 -9.38; Mo -2.23 -2.49 9.40; Mo 0.00 2.18 9.83; Mo 0.00 2.11 -9.85; Mo 2.23 -0.05 -10.42; Mo -2.23 -0.05 -10.42; Mo 2.23 0.04 10.45; Mo -2.23 0.04 10.45; Mo 0.00 -4.69 9.82; Mo 0.00 -4.76 -9.85; Mo 0.00 6.47 -8.90; Mo 0.00 6.54 8.88; Mo 0.00 -2.09 10.91; Mo 0.00 -2.20 -10.91; Mo 2.23 2.44 -11.32; Mo -2.23 2.44 -11.32; Mo 2.23 2.53 11.33; Mo -2.23 2.53 11.33; Mo 0.00 4.66 -10.91; Mo 0.00 4.77 10.91; Mo 0.00 0.39 11.97; Mo 0.00 0.30 -12.01; Mo 2.23 -1.80 -12.44; Mo -2.23 -1.80 -12.44; Mo 2.23 -1.66 12.51; Mo -2.23 -1.66 12.51; Mo 0.00 2.90 12.68; Mo 0.00 2.81 -12.75; Mo 0.00 -3.96 12.68; Mo 0.00 -4.06 -12.75; Mo 0.00 -6.48 11.97; Mo 0.00 -6.57 -12.01; Mo 2.23 0.60 -13.59; Mo -2.23 0.60 -13.59; Mo 0.00 -1.53 14.08; Mo 2.23 3.17 14.06; Mo -2.23 3.17 14.06; Mo 0.00 5.34 14.08"}, "run_times": ["relaxations with the learned potential PET-MAD, which propose the guest's sites, 3 runs (108 to 128 atoms): 58 to 79 s each on 16 vCPUs (Intel Xeon).", "r²SCAN relaxation, 23 runs (107 to 129 atoms): 177 to 1,469 s each on 8 vCPUs (AMD EPYC, AMD EPYC 9755, Intel Xeon).", "r²SCAN single point, with a search for lower electronic states, in the DFT code, 10 runs (108 to 128 atoms): 340 to 1,712 s each on 16 vCPUs (AMD EPYC, Intel Xeon).", "PBEsol stresses of the perfect crystal, for its lattice, in the DFT code (1 atoms): 5 s on 16 vCPUs (AMD EPYC).", "PBEsol single point, with a search for lower electronic states, in the DFT code, 2 runs (128 atoms): 144 to 227 s each on 16 vCPUs (AMD EPYC).", "RPBE stresses of the perfect crystal, for its lattice, in the DFT code (1 atoms): 4 s on 16 vCPUs (AMD EPYC).", "RPBE single point, with a search for lower electronic states, in the DFT code, 2 runs (128 atoms): 100 to 154 s each on 16 vCPUs (AMD EPYC, Intel Xeon).", "PBEsol single point, with a search for lower electronic states, in the DFT code, 5 runs (108 to 109 atoms): 562 to 1,225 s each on 8 vCPUs (AMD EPYC, AMD EPYC 9755, Intel Xeon).", "RPBE single point, with a search for lower electronic states, in the DFT code, 5 runs (108 to 109 atoms): 604 to 1,162 s each on 8 vCPUs (AMD EPYC, AMD EPYC 9755, Intel Xeon).", "r²SCAN single point, with a search for lower electronic states, in the DFT code (108 atoms): 53 s on one H200.", "r²SCAN single point, with a search for lower electronic states, in the DFT code, 2 runs (108 to 109 atoms): 58 to 67 s each on one H100."]}